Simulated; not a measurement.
{"reaction": "Ru(Me-amd)2(CO)2 + (CH3)2NNH2 → Ru(CH3N(CH3)NH)(Me-amd)(CO)2 + HMe-amd", "what": "Protolysis in the gas: the CH3N(CH3)NH of (CH3)2NNH2 takes the place of Me-amd on Ru, and that leaves with its H.", "abbreviations": {"HMe-amd": "N,N'-dimethylacetamidine, C4H10N2", "Me-amd": "N,N'-dimethylacetamidinate, C4H9N2"}, "about": "One reaction of two uncharged molecules in the gas. The first is a precursor for atomic layer or chemical vapour deposition, a fragment of one or the product of its earlier exchanges, and the other a co-reactant, etchant, by-product or radical that it may meet. Such reactions run where doses overlap, and are only analogues of those on a surface. The reaction was listed by rule, so the same pair may react faster in another way, and its molecules may never have been made. Each is taken as a monomer, though some, such as BH3 and many of Al's, dimerise. Formulas show which atoms are joined, and no multiple bonds.", "method": {"program": "PySCF 2.15.1, in Gaussian basis sets with density fitting. Elements beyond Kr have scalar-relativistic core potentials, and lighter ones no relativity.", "search": "The learned potential OrbMol-v2 searched each molecule's shapes, conformers and spins. It sought the path from random guesses with the bonds half made, and by drawing the free molecules together, and followed each saddle down on both sides. Isomers of one complex are taken to interconvert freely.", "structures": "The lowest few forms of each molecule and the lowest path's saddles were relaxed in ωB97X-D3(BJ), in def2-TZVP with def2-SVP on C and H. So were that path's intermediates, and the reactants' complex and the deepest one where the potential binds them by over 34 kJ/mol, in one whole spin. That functional also gave the harmonic vibrations (by finite differences), the dipoles, the Mayer bond orders and the Hirshfeld charges, whose free atoms are spherical, spin-restricted Hartree–Fock ones.", "energies": "Single points on those structures in def2-TZVPD, with no counterpoise correction. ωB97M-V is the main method, and each molecule has the spin that is lowest in it. Open shells are unrestricted, and so is a singlet saddle, pair's complex or molecule with a partly filled d shell, where ωB97X-D3(BJ) finds that lower. Those states were tested for stability only in that functional, from which the others start. The d⁰ molecules of Cr, Ru and Os were tested too, unless a doubt says otherwise, but are taken as open shells only where all four functionals prefer that by 8 kJ/mol or more, since exact exchange favours it. Other singlet molecules are restricted and untested. r²SCAN has no exact exchange, and usually puts barriers too low. Spin–orbit coupling is left out, but for the levels of free O, OH and halogen atoms, which are from separate first-order PBE0 runs in our DFT code.", "thermal_terms": "Ideal gases at 1 bar, of rigid rotors with unscaled harmonic vibrations, each in one conformer. The entropy of modes under about 100 cm⁻¹ is damped by Grimme's formula. All the methods share these terms.", "rates": "Transition-state theory from the free reactants over each saddle, with Eckart's tunnelling. That is in series with their meeting, as hard spheres 5 Å across, and with the products' parting, by detailed balance with such a meeting (or for a single product, with its falling apart at kT/h). They're forward rates, in the limit of high pressure, with any complex in a steady state. An error of 10 kJ/mol changes one eightfold at 300 °C. The shared entropies' error can be tenfold too, and isn't in the spread."}, "known_errors": ["Against measurements on small molecules, ωB97M-V missed three of our five marks. Its reaction enthalpies are off by 7 kJ/mol on average (8%) in 27 cases with no transition metal, which passed, and by 20 (24%) in 14 with one, which missed. Its 16 rates of abstraction are off threefold on average, which passed. Its 12 other rates are off twentyfold, and their changes between like cases by 106%, which missed. The worst are its only two of transition metals: Ti(NMe2)4 with NH3 is ten million times too slow, for no known reason, and Fe(CO)4 with H2, which changes spin, 20,000 times too fast. Its 20 activation energies are off by 7 kJ/mol (42%), which missed. In that order CCSD(T), which lacks that Ti case, is off by 6%, 16%, elevenfold, eightfold and 21%. Four more cases have no calculated rate. Nearly all the rates are of silanes and germanes, and none is of Mo, W, Ru, Rh or Ir, nor of an exchange between centres, a silylation, an addition to an oxo or a transfer of O.", "In 47 random cases with a rate, most of them small, a separate search from other random starts gave one over ten times higher in 1 (2%), by 300,000 times, and over ten times lower in 2.", "DFT refines only the potential's lowest saddle for a stage, unless that fails. "], "molecules": {"Ru(Me-amd)2(CO)2": {"spin": "singlet", "reacting_bonds": ["Ru–N 2.09 Å, order 0.52; summed over that group's 2 donor atoms, 1.02"], "charges_e": ["Ru +0.42"], "dipole_D": 4.55, "symmetry_number": 2}, "(CH3)2NNH2": {"spin": "singlet", "reacting_bonds": ["H–N 1.01 Å, order 0.99"], "dipole_D": 1.7, "symmetry_number": 1}, "Ru(CH3N(CH3)NH)(Me-amd)(CO)2": {"spin": "singlet", "reacting_bonds": ["Ru–N 2.05 Å, order 0.74; summed over that group's 2 donor atoms, 1.10"], "charges_e": ["Ru +0.39"], "dipole_D": 4.06, "symmetry_number": 1}, "HMe-amd": {"spin": "singlet", "reacting_bonds": ["H–N 1.00 Å, order 0.97"], "dipole_D": 2.53, "symmetry_number": 1}}, "reaction_enthalpy_at_298_K_kJ_mol": {"ωB97M-V": 53.0, "PW6B95-D3(BJ)": 50.0, "PBE0-D3(BJ)": 50.4, "r²SCAN-D4": 41.1, "range": "11.9 kJ/mol, 24% of their mean size", "signs": "agree"}, "of_which_zero_point_kJ_mol": 3.5, "reaction_entropy_at_298_K_J_mol_K": 1.0, "ωB97M-V_reaction_free_energy_at_1_bar_kJ_mol": {"100 °C": 51.7, "200 °C": 50.1, "300 °C": 48.3, "400 °C": 46.2}, "paths": [{"whole_spin": "singlet", "tries": 88, "path": "The lowest found. A lower one may exist.", "stages": [{"saddle_between": "the reactants' complex and the products' complex, by descents on the potential, whose saddle is like this one", "imaginary_mode_cm-1": "1014i", "enthalpy_over_the_free_reactants_at_298_K_kJ_mol": {"ωB97M-V": -33.1, "PW6B95-D3(BJ)": -21.5, "PBE0-D3(BJ)": -34.7, "r²SCAN-D4": -41.4, "range": "19.9 kJ/mol, 61% of their mean size", "signs": "agree"}, "of_which_zero_point_kJ_mol": -1.9, "entropy_at_298_K_J_mol_K": -220.9, "parting": ["Ru–N 2.16 Å, order 0.42", "H–N 1.28 Å, order 0.57"], "forming": ["Ru–N 2.10 Å, order 0.60; summed over that group's 2 donor atoms, 0.64", "H–N 1.27 Å, order 0.50"], "charge_on_the_first_reactants_atoms_e": 0.01, "structure_Å": "Ru 0.00 0.00 0.00; C -0.57 -1.15 3.10; H -0.69 -2.13 2.63; H 0.15 -1.26 3.92; H -1.55 -0.88 3.54; N -0.13 -0.21 2.10; C 0.22 1.04 2.33; C 0.14 1.74 3.66; H -0.69 2.47 3.64; H 1.07 2.30 3.86; H -0.03 1.04 4.48; N 0.62 1.63 1.21; C 0.81 3.05 1.09; H 1.24 3.28 0.10; H -0.14 3.62 1.17; H 1.51 3.45 1.85; C -2.93 0.15 1.01; H -3.95 0.13 0.59; H -2.61 -0.89 1.13; H -2.99 0.59 2.02; N -1.98 0.85 0.15; C -2.33 2.02 -0.35; C -3.64 2.66 0.07; H -3.69 3.71 -0.24; H -4.48 2.13 -0.39; H -3.77 2.62 1.16; N -1.53 2.62 -1.21; C -1.79 3.92 -1.78; H -2.74 3.98 -2.34; H -1.79 4.73 -1.03; H -0.99 4.15 -2.50; C 1.72 -0.72 -0.01; O 2.78 -1.15 -0.01; C -0.76 -1.55 -0.73; O -1.25 -2.50 -1.14; C -0.30 1.19 -4.14; H -1.12 1.86 -3.86; H -0.58 0.65 -5.05; H 0.60 1.81 -4.35; N -0.07 0.23 -3.06; C 0.97 -0.71 -3.41; H 1.95 -0.20 -3.58; H 1.10 -1.45 -2.61; H 0.70 -1.24 -4.34; N 0.25 0.93 -1.86; H -0.60 1.87 -1.63; H 1.20 1.31 -1.96"}], "lowest_complexes_found": [{"what": "the reactants' complex", "enthalpy_over_the_free_reactants_at_298_K_kJ_mol": {"ωB97M-V": -29.7, "PW6B95-D3(BJ)": -18.2, "PBE0-D3(BJ)": -27.6, "r²SCAN-D4": -30.9, "range": "12.7 kJ/mol, 48% of their mean size", "signs": "agree"}, "entropy_at_298_K_J_mol_K": -219.1, "parting": ["Ru–N 2.14 Å, order 0.47; summed over that group's 2 donor atoms, 0.51", "H–N 1.08 Å, order 0.85"], "forming": ["Ru–N 2.12 Å, order 0.53; summed over that group's 2 donor atoms, 0.56", "H–N 1.58 Å, order 0.19"], "charge_on_the_first_reactants_atoms_e": -0.11}, {"what": "the products' complex", "enthalpy_over_the_free_reactants_at_298_K_kJ_mol": {"ωB97M-V": -31.2, "PW6B95-D3(BJ)": -21.4, "PBE0-D3(BJ)": -29.5, "r²SCAN-D4": -35.8, "range": "14.4 kJ/mol, 49% of their mean size", "signs": "agree"}, "entropy_at_298_K_J_mol_K": -211.3, "parting": ["Ru–N 2.19 Å, order 0.37", "H–N 1.65 Å, order 0.23"], "forming": ["Ru–N 2.08 Å, order 0.69; summed over that group's 2 donor atoms, 0.72", "H–N 1.06 Å, order 0.84"], "charge_on_the_first_reactants_atoms_e": 0.12}]}], "rates": {"°C": [100, 200, 300, 400], "log10_rate_constant_cm3_per_molecule_and_s": {"ωB97M-V": [-16.8, -15.1, -14.5, -14.7], "PW6B95-D3(BJ)": [-16.4, -15.4, -15.5, -15.6], "PBE0-D3(BJ)": [-16.4, -14.8, -14.3, -14.5], "r²SCAN-D4": [-15.1, -13.8, -13.7, -14.0], "range": [1.7, 1.6, 1.8, 1.6]}, "ωB97M-V_log10_chance_per_collision": [-7.3, -5.6, -5.1, -5.3], "ωB97M-V_limited_at_300_°C_by": "a saddle", "ωB97M-V_tunnelling_factor_at_the_highest_saddle": [1.0, 1.0, 1.0, 1.0]}, "doubts": ["Some of these results are doubtful; see the notes after them."], "notes_on_the_results": {"doubts": ["Its highest saddle lies below the free reactants in electronic energy, where transition-state theory overstates the rate. No barrier was sought on the way into the complex before it."]}, "run_times": ["search over shapes, conformers and spins, with the learned potential OrbMol-v2, 2 runs (31 to 35 atoms): 259 to 506 s each on 16 vCPUs (AMD EPYC).", "ωB97X-D3(BJ) relaxations and vibrations, and single points in four functionals, in PySCF (35 atoms): 7,007 s on 32 vCPUs (AMD EPYC).", "search over shapes, conformers and spins, with the learned potential OrbMol-v2, 2 runs (12 to 16 atoms): 20 to 56 s each on 4 vCPUs (AMD EPYC, Intel Xeon).", "ωB97X-D3(BJ) relaxations and vibrations, and single points in four functionals, in PySCF (12 atoms): 291 s on 4 vCPUs (AMD EPYC).", "ωB97X-D3(BJ) relaxations and vibrations, and single points in four functionals, in PySCF (31 atoms): 12,568 s on 16 vCPUs (AMD EPYC).", "ωB97X-D3(BJ) relaxations and vibrations, and single points in four functionals, in PySCF (16 atoms): 518 s on 8 vCPUs (Intel Xeon).", "search for a reaction's path, with the learned potential OrbMol-v2 (47 atoms): 2,418 s on 16 vCPUs (Intel Xeon).", "ωB97X-D3(BJ) saddle search and vibrations, and single points in four functionals, in PySCF (47 atoms): 12,633 s on 32 vCPUs (AMD EPYC).", "ωB97X-D3(BJ) relaxation of a complex, its vibrations, and single points in four functionals, in PySCF, 2 runs (47 atoms): 19,550 to 22,487 s each on 32 vCPUs (AMD EPYC, Intel Xeon)."]}